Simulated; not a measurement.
{"material": "Pm-3m TmTl(100) on I4/mmm Ba₃In₂O₆(001)", "family": "metals on semiconductors and insulators", "design": {"substrate": "Ba3In2O6", "film": "TmTl", "fit": 1}, "method": "One abrupt interface between two stoichiometric slabs in vacuum, at 0 K, with the film strained to the substrate. Indices are on the axes of each space group's standard setting. Each crystal was relaxed beforehand in r²SCAN+rVV10 in VASP. The learned potential PET-MAD ranked its faces and endings, and with D3 chose the arrangement, and but for magnetic metals and some other magnets set the film's thinning and inner displacements and each slab's far face, which DFT holds as they are. r²SCAN+rVV10 in our DFT code (PAW, 480 eV, dipole correction) relaxed up to 6 Å on each side of the interface, and the same atoms of each slab alone, for up to three pairs of endings. The values are those of the pair with the highest work of separation less the cost of its two cuts, which is the potential's less what the bare slabs gain in DFT. Band edges are those of the unstrained bulk crystals in HSE06, plus any spin–orbit shift from r²SCAN in VASP, lined up by the atoms' potentials in each slab's middle, and followed to the interface along any field there.", "check_against_measurements": {"summary": "The barriers were compared with published measurements on 249 pairs, whatever face was measured and with a pair's two barriers related by its measured gap, and were 0.45 eV off for electrons and 0.53 for holes (root mean square), with the largest misses on wide gaps. Their differences between two substrates under one metal beat predicting none, though for electrons only narrowly without the gaps of over 5 eV, but those between two metals on one substrate didn't: they were 0.44 eV off against 0.38, though 70% of those measured at 0.2 eV or more had the right sign. The works were compared with those of 62 pairs, mostly from liquid drops on ceramics or glass and then raised by 28% (the median by which the solid metals' calculated surface energies exceed their liquids' measured surface tensions), and were 0.76 J/m² too high on average, most of all on nitrides, SiC and diamond, and their differences were worse than predicting none (1.04 against 0.54 J/m²). The dipole is unchecked. Where two metals' barriers were calculated to differ by 0.65 eV or more, the measured difference was typically a third of that, so a ranking of metals is the calculation's, and may not hold in real contacts. The 25 electron barriers that were calculated at 0.6 eV or less, with 1.5 eV or more for holes, were 0.5 eV too low on average. About a fifth of the library was added after this comparison: most of its magnets, ordered alloys and semimetals, every crystal of over 24 atoms, and those with Pr, Nd or a noble gas. Eleven electron barriers with those metals, seven of them Cr's, were then 0.77 eV off, or 0.43 without Cr on BN, which was 2.2 eV too low. Three more were stopped unfinished.", "properties": {"electron barrier": {"bar": "missed, with an error in a change of substrate of 0.63 eV, against a bar of 0.40 and 1.31 for predicting no change", "least_change_taken_as_resolved": "0.65 eV"}, "hole barrier": {"bar": "missed, with an error in a change of substrate of 0.80 eV, against a bar of 0.40 and 1.71 for predicting no change", "least_change_taken_as_resolved": "0.8 eV"}}, "failed": {"a barrier's change between two metals on one substrate": "an error of 0.44 eV, against a bar of 0.40 and 0.38 for predicting no change", "work of separation": "an error in a change of 1.04 J/m², against a bar of 0.45 and 0.54 for predicting no change"}}, "known_limit": "Against measurements of liquid metals on crystals with a gap, this method's works of separation did worse than predicting no change. They are those of ideal, clean faces, and can be many times the measured ones, above all on diamond, SiC and nitrides. Where our DFT code holds a lanthanide's 4f shell in the core, it uses pslibrary's PAW files with an added f projector. That projector was set by agreement with VASP, so a repeat in VASP isn't wholly independent. Our DFT code often warns that a k-mesh, which is shifted off Γ, lacks the crystal's symmetry. For 107 bulk crystals with that warning, the HSE06 gaps were within 0.1 eV of VASP's. Its effect on the slabs is untested.", "warnings": ["The 4f electrons of Tm are held in the core, as for a trivalent atom, by pslibrary's PAW files with an added f projector that was set by agreement with VASP.", "Nothing tests how far the two crystals would react in time, or whether this interface could be grown. Other faces, endings or oxygen contents can give very different values."], "caution": "Some of these results are doubtful; see the notes after them.", "substrate": {"formula": "Ba3In2O6", "space_group": "I4/mmm", "lattice_lengths_A": [4.193, 4.193, 21.545], "face": "(001)", "cells_in_the_ending": 1, "outer_planes_before_relaxing": "O, Ba at 0.3 Å, In at 2.1 Å, O₂ at 2.5 Å", "on_the_relaxed_bare_face": "each element's outermost atom lies at a depth of 0.0 Å for O, 0.3 Å for Ba and 2.0 Å for In", "hse06_gap_eV": 2.12, "r2scan_rvv10_gap_without_spin_orbit_coupling_eV": 1.33, "spin_orbit_coupling_included": true, "bare_ionisation_energy_eV": 5.01, "bare_electron_affinity_eV": 2.89}, "film": {"formula": "TmTl", "space_group": "Pm-3m", "lattice_lengths_A": [3.707, 3.707, 3.707], "face": "(100)", "cells_in_the_ending": 1, "outer_planes_before_relaxing": "Tm, Tl at 1.9 Å", "on_the_relaxed_bare_face": "each element's outermost atom lies at a depth of 0.0 Å for Tm and 1.6 Å for Tl", "note": "The lattice lengths are the unstrained crystal's, and the bare levels the strained film's.", "bare_work_function_eV": 3.48}, "fit": "5 cells of TmTl(100) on 4 of Ba₃In₂O₆(001), with [02-1] along [010], in 70.3 Å² and 172 atoms; the film is strained by +1.1% and +1.1% in the plane and −2.1% along its normal", "values": {"electron_barrier_eV": -0.39, "hole_barrier_eV": 2.5, "work_of_separation_J_per_m2": 2.46, "shortest_distance_across_A": 1.98, "interface_dipole_eV": 0.97}, "standard_errors": {"electron_barrier_eV": 0.39, "hole_barrier_eV": 0.39, "interface_dipole_eV": 0.39}, "definitions": {"electron_barrier_eV": "The substrate's conduction edge less the Fermi level.", "hole_barrier_eV": "The Fermi level less the substrate's valence edge.", "work_of_separation_J_per_m2": "The energy to part the interface into two relaxed slabs, with the film still strained.", "shortest_distance_across_A": "The shortest distance between an atom of the substrate and one of the film.", "interface_dipole_eV": "How far joining raises the film's levels against the substrate's, from where a common vacuum level puts them.", "standard_errors": "Rough allowances for tied endings, a field in a slab, charge in r²SCAN's bands or a semimetal's gap on the k-mesh. They aren't statistical, and leave out the method's own error."}, "search": ["the learned potential PET-MAD, with D3's dispersion, relaxed 32 placings of 2 pairs of endings, and has a work of separation of 2.20 J/m² for this one", "Ba₃In₂O₆ ends, before relaxing and in one cell of its face, in O, Ba at 0.3 Å, In at 2.1 Å, O₂ at 2.5 Å", "TmTl ends, before relaxing and in one cell of its face, in Tm, Tl at 1.9 Å", "the potential has no spin, and was given Y in place of Tm"], "other_endings": [], "bonding": "shortest distance across 1.98 Å (Tm–O, the film's atom first); contacts within 1.17 times their covalent radii and 0.7 Å of both atoms' shortest: Tm–O 8.5 per nm² at 1.98–2.10 Å", "structure": {"cell_A": [[8.385, 0.0, 0.0], [0.0, 8.385, 0.0], [0.0, 0.0, 60.48]], "symbols": "O Ba In O O Ba O O In Ba O O Ba In O O Ba O O In Ba O O Ba In O O Ba O O In Ba O O Ba In O O Ba O O In Ba O O Ba In O O Ba O O In Ba O O Ba In O O Ba O O In Ba O O Ba In O O Ba O O In Ba O O Ba In O O Ba O O In Ba O O Ba In O O Ba O O In Ba O O Ba In O O Ba O O In Ba O O Ba In O O Ba O O In Ba O O Ba In O O Ba O O In Ba O Tl Tm Tl Tm Tl Tm Tl Tm Tl Tm Tl Tm Tl Tm Tl Tm Tl Tm Tl Tm Tl Tm Tl Tm Tl Tm Tl Tm Tl Tm Tl Tm Tl Tm Tl Tm Tl Tm Tl Tm", "substrate_atoms": 132, "positions_from_the_learned_potential_A": [[2.09, 2.1, 7.32], [0.0, 8.38, 7.65], [2.1, 2.1, 9.38], [2.1, 0.0, 9.78], [8.38, 2.1, 9.78], [8.38, 8.38, 11.59], [2.1, 0.0, 13.41], [0.0, 2.1, 13.41], [2.1, 2.1, 13.8], [0.0, 0.0, 15.54], [2.1, 2.1, 15.88], [0.0, 0.0, 18.09], [2.1, 2.1, 18.43], [4.19, 4.19, 20.17], [0.0, 2.1, 20.57], [2.1, 0.0, 20.57], [2.1, 2.1, 22.37], [0.0, 2.1, 24.18], [2.1, 0.0, 24.18], [0.0, 0.0, 24.57], [2.1, 2.1, 26.32], [4.19, 4.19, 26.65], [2.1, 2.1, 28.86], [0.0, 0.0, 29.2], [2.1, 2.1, 30.94], [2.1, 0.0, 31.34], [0.0, 2.1, 31.34], [8.37, 0.02, 33.02], [2.1, 0.02, 35.34], [8.31, 2.1, 35.17], [2.11, 2.08, 34.42], [3.93, 4.05, 36.95], [2.19, 1.67, 38.14], [2.09, 6.29, 7.32], [0.0, 4.19, 7.65], [2.1, 6.29, 9.38], [2.1, 4.19, 9.78], [8.38, 6.29, 9.78], [8.38, 4.19, 11.59], [2.1, 4.19, 13.41], [0.0, 6.29, 13.41], [2.1, 6.29, 13.8], [0.0, 4.19, 15.54], [2.1, 6.29, 15.88], [0.0, 4.19, 18.09], [2.1, 6.29, 18.43], [4.19, 8.39, 20.17], [0.0, 6.29, 20.57], [2.1, 4.19, 20.57], [2.1, 6.29, 22.37], [0.0, 6.29, 24.18], [2.1, 4.19, 24.18], [0.0, 4.19, 24.57], [2.1, 6.29, 26.32], [4.19, 8.39, 26.65], [2.1, 6.29, 28.86], [0.0, 4.19, 29.2], [2.1, 6.29, 30.94], [2.1, 4.19, 31.34], [0.0, 6.29, 31.34], [8.38, 4.18, 33.02], [2.07, 4.13, 35.35], [8.34, 6.3, 35.67], [2.1, 6.3, 34.59], [4.09, 0.14, 36.95], [2.19, 5.15, 38.85], [6.28, 2.1, 7.32], [4.19, 8.38, 7.65], [6.29, 2.1, 9.38], [6.29, 0.0, 9.78], [4.19, 2.1, 9.78], [4.19, 8.38, 11.59], [6.29, 0.0, 13.41], [4.19, 2.1, 13.41], [6.29, 2.1, 13.8], [4.19, 0.0, 15.54], [6.29, 2.1, 15.88], [4.19, 0.0, 18.09], [6.29, 2.1, 18.43], [8.39, 4.19, 20.17], [4.19, 2.1, 20.57], [6.29, 0.0, 20.57], [6.29, 2.1, 22.37], [4.19, 2.1, 24.18], [6.29, 0.0, 24.18], [4.19, 0.0, 24.57], [6.29, 2.1, 26.32], [8.39, 4.19, 26.65], [6.29, 2.1, 28.86], [4.19, 0.0, 29.2], [6.29, 2.1, 30.94], [6.29, 0.0, 31.34], [4.19, 2.1, 31.34], [4.21, 0.01, 33.02], [6.29, 8.38, 35.14], [4.24, 2.12, 35.12], [6.27, 2.14, 35.41], [0.18, 4.07, 36.91], [6.16, 2.27, 37.65], [6.28, 6.29, 7.32], [4.19, 4.19, 7.65], [6.29, 6.29, 9.38], [6.29, 4.19, 9.78], [4.19, 6.29, 9.78], [4.19, 4.19, 11.59], [6.29, 4.19, 13.41], [4.19, 6.29, 13.41], [6.29, 6.29, 13.8], [4.19, 4.19, 15.54], [6.29, 6.29, 15.88], [4.19, 4.19, 18.09], [6.29, 6.29, 18.43], [8.39, 8.39, 20.17], [4.19, 6.29, 20.57], [6.29, 4.19, 20.57], [6.29, 6.29, 22.37], [4.19, 6.29, 24.18], [6.29, 4.19, 24.18], [4.19, 4.19, 24.57], [6.29, 6.29, 26.32], [8.39, 8.39, 26.65], [6.29, 6.29, 28.86], [4.19, 4.19, 29.2], [6.29, 6.29, 30.94], [6.29, 4.19, 31.34], [4.19, 6.29, 31.34], [4.21, 4.18, 33.02], [6.32, 4.24, 35.07], [4.21, 6.26, 35.53], [6.28, 6.3, 35.38], [0.22, 0.19, 36.89], [5.33, 6.78, 38.75], [3.13, 3.57, 53.16], [3.97, 6.09, 51.44], [3.13, 3.58, 49.6], [3.97, 6.1, 47.67], [3.13, 3.58, 45.86], [3.96, 6.14, 43.85], [3.39, 3.53, 41.96], [3.75, 6.07, 40.0], [4.81, 0.22, 53.16], [5.64, 2.74, 51.44], [4.81, 0.23, 49.6], [5.64, 2.74, 47.67], [4.8, 0.23, 45.86], [5.67, 2.68, 44.02], [4.74, 0.38, 41.86], [6.03, 2.57, 39.71], [8.16, 1.9, 53.16], [0.61, 4.42, 51.44], [8.16, 1.91, 49.6], [0.61, 4.42, 47.67], [8.16, 1.9, 45.86], [0.64, 4.4, 43.93], [8.06, 1.81, 41.92], [0.84, 4.59, 40.39], [1.45, 6.93, 53.16], [2.29, 1.06, 51.44], [1.45, 6.94, 49.6], [2.29, 1.06, 47.67], [1.45, 6.93, 45.86], [2.27, 1.12, 43.96], [1.36, 7.13, 42.0], [2.17, 1.3, 40.11], [6.48, 5.25, 53.16], [7.32, 7.77, 51.44], [6.49, 5.26, 49.6], [7.32, 7.77, 47.67], [6.48, 5.26, 45.86], [7.26, 7.73, 43.91], [6.39, 5.01, 41.98], [6.83, 7.35, 40.08]], "relaxed_positions_A": [[2.09, 2.1, 7.32], [0.0, 8.38, 7.65], [2.1, 2.1, 9.38], [2.1, 0.0, 9.78], [8.38, 2.1, 9.78], [8.38, 8.38, 11.59], [2.1, 0.0, 13.41], [0.0, 2.1, 13.41], [2.1, 2.1, 13.8], [0.0, 0.0, 15.54], [2.1, 2.1, 15.88], [0.0, 0.0, 18.09], [2.1, 2.1, 18.43], [4.19, 4.19, 20.17], [0.0, 2.1, 20.57], [2.1, 0.0, 20.57], [2.1, 2.1, 22.37], [0.0, 2.1, 24.18], [2.1, 0.0, 24.18], [0.0, 0.0, 24.57], [2.1, 2.1, 26.32], [4.19, 4.19, 26.65], [2.1, 2.1, 28.86], [0.0, 0.0, 29.2], [2.1, 2.1, 30.94], [2.1, 0.0, 31.34], [0.0, 2.1, 31.34], [8.38, 0.02, 33.06], [2.13, 0.02, 35.33], [8.33, 2.11, 35.16], [2.12, 2.09, 34.52], [3.97, 4.11, 37.03], [2.17, 1.69, 38.08], [2.09, 6.29, 7.32], [0.0, 4.19, 7.65], [2.1, 6.29, 9.38], [2.1, 4.19, 9.78], [8.38, 6.29, 9.78], [8.38, 4.19, 11.59], [2.1, 4.19, 13.41], [0.0, 6.29, 13.41], [2.1, 6.29, 13.8], [0.0, 4.19, 15.54], [2.1, 6.29, 15.88], [0.0, 4.19, 18.09], [2.1, 6.29, 18.43], [4.19, 8.39, 20.17], [0.0, 6.29, 20.57], [2.1, 4.19, 20.57], [2.1, 6.29, 22.37], [0.0, 6.29, 24.18], [2.1, 4.19, 24.18], [0.0, 4.19, 24.57], [2.1, 6.29, 26.32], [4.19, 8.39, 26.65], [2.1, 6.29, 28.86], [0.0, 4.19, 29.2], [2.1, 6.29, 30.94], [2.1, 4.19, 31.34], [0.0, 6.29, 31.34], [8.39, 4.18, 33.05], [2.11, 4.15, 35.36], [8.37, 6.3, 35.57], [2.1, 6.29, 34.63], [4.1, 0.13, 36.97], [2.18, 5.17, 38.88], [6.28, 2.1, 7.32], [4.19, 8.38, 7.65], [6.29, 2.1, 9.38], [6.29, 0.0, 9.78], [4.19, 2.1, 9.78], [4.19, 8.38, 11.59], [6.29, 0.0, 13.41], [4.19, 2.1, 13.41], [6.29, 2.1, 13.8], [4.19, 0.0, 15.54], [6.29, 2.1, 15.88], [4.19, 0.0, 18.09], [6.29, 2.1, 18.43], [8.39, 4.19, 20.17], [4.19, 2.1, 20.57], [6.29, 0.0, 20.57], [6.29, 2.1, 22.37], [4.19, 2.1, 24.18], [6.29, 0.0, 24.18], [4.19, 0.0, 24.57], [6.29, 2.1, 26.32], [8.39, 4.19, 26.65], [6.29, 2.1, 28.86], [4.19, 0.0, 29.2], [6.29, 2.1, 30.94], [6.29, 0.0, 31.34], [4.19, 2.1, 31.34], [4.2, 0.01, 33.07], [6.3, 8.39, 35.07], [4.26, 2.12, 35.12], [6.28, 2.15, 35.42], [0.2, 4.09, 36.93], [6.18, 2.31, 37.64], [6.28, 6.29, 7.32], [4.19, 4.19, 7.65], [6.29, 6.29, 9.38], [6.29, 4.19, 9.78], [4.19, 6.29, 9.78], [4.19, 4.19, 11.59], [6.29, 4.19, 13.41], [4.19, 6.29, 13.41], [6.29, 6.29, 13.8], [4.19, 4.19, 15.54], [6.29, 6.29, 15.88], [4.19, 4.19, 18.09], [6.29, 6.29, 18.43], [8.39, 8.39, 20.17], [4.19, 6.29, 20.57], [6.29, 4.19, 20.57], [6.29, 6.29, 22.37], [4.19, 6.29, 24.18], [6.29, 4.19, 24.18], [4.19, 4.19, 24.57], [6.29, 6.29, 26.32], [8.39, 8.39, 26.65], [6.29, 6.29, 28.86], [4.19, 4.19, 29.2], [6.29, 6.29, 30.94], [6.29, 4.19, 31.34], [4.19, 6.29, 31.34], [4.21, 4.19, 33.07], [6.33, 4.25, 34.98], [4.23, 6.27, 35.46], [6.29, 6.3, 35.37], [0.22, 0.18, 36.91], [5.23, 6.61, 38.75], [3.09, 3.53, 52.96], [3.92, 6.05, 51.24], [3.09, 3.54, 49.4], [3.92, 6.05, 47.47], [3.09, 3.54, 45.66], [3.9, 6.12, 43.69], [3.41, 3.52, 41.87], [3.65, 6.13, 40.03], [4.76, 0.18, 52.96], [5.6, 2.7, 51.24], [4.77, 0.19, 49.4], [5.6, 2.7, 47.47], [4.76, 0.18, 45.66], [5.65, 2.6, 43.88], [4.67, 0.37, 41.74], [6.19, 2.46, 39.68], [8.12, 1.85, 52.96], [0.57, 4.37, 51.24], [8.12, 1.86, 49.4], [0.57, 4.37, 47.47], [8.12, 1.86, 45.66], [0.63, 4.42, 43.76], [8.11, 1.8, 41.98], [0.84, 4.61, 40.36], [1.41, 6.88, 52.96], [2.25, 1.02, 51.24], [1.41, 6.89, 49.4], [2.25, 1.02, 47.47], [1.41, 6.89, 45.66], [2.26, 1.1, 43.84], [1.3, 7.18, 41.92], [2.1, 1.35, 40.03], [6.44, 5.21, 52.96], [7.28, 7.73, 51.24], [6.44, 5.22, 49.4], [7.28, 7.73, 47.47], [6.44, 5.21, 45.66], [7.17, 7.69, 43.7], [6.36, 4.98, 41.98], [6.73, 7.22, 40.01]], "largest_force_eV_per_A": 0.063}, "notes_on_the_results": {"warnings": ["The Fermi level has reached r²SCAN's own conduction band, whose carriers hold it back, so the barriers are less sure. The edges are read just behind the relaxed atoms.", "A negative barrier's size isn't reliable, since the edges were corrected after the charge had settled, and the k-mesh misses the band's extremum. It means that there is little or no barrier, and that the other is about the gap.", "The joined cell has rearranged, moving an atom of O in Ba₃In₂O₆ by 1.8 Å, and another search could end elsewhere.", "The crystals have begun to react or mix, and the values include that. These atoms have lost at least half of their shortest bonds to their own crystal, and are bonded to the other: 3 O of Ba₃In₂O₆ (from In to Tm)."]}, "run_times": ["structure search with the learned potential PET-MAD and D3 (172 atoms): 379 s on 16 vCPUs (AMD EPYC).", "r²SCAN+rVV10 potentials and edges of a bulk crystal in our DFT code (11 atoms): 12 s on 16 vCPUs (AMD EPYC).", "HSE06 band edges of a bulk crystal in our DFT code (11 atoms): 8 s on 16 vCPUs (AMD EPYC).", "r²SCAN+rVV10 relaxation of a slab in our DFT code, 3 runs (40 to 172 atoms): 89 to 539 s each on 16 vCPUs (AMD EPYC).", "r²SCAN+rVV10 single point of a slab in our DFT code (172 atoms): 200 s on 60 vCPUs (AMD EPYC).", "r²SCAN+rVV10 single point of a slab in our DFT code, 2 runs (40 to 132 atoms): 35 to 188 s each on 16 vCPUs (AMD EPYC)."]}